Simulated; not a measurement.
{"subject": "Segregation of Mg to the Σ3 (111)[1-10] symmetric tilt boundary of Mo (bcc)", "series": ["Guests at the Σ3 (111)[1-10] symmetric tilt boundary of Mo (bcc), in which the guest changes", "Mg at the grain boundaries of Mo (bcc), in which the boundary changes", "Mg at the Σ3 (111)[1-10] symmetric tilt boundary of bcc metals, in which the host changes"], "method": "Plane-wave PAW r²SCAN, at a cutoff of 450 eV, with no spin–orbit coupling, zero-point energy or entropy. The periodic cell has 120 sites and one guest for every 0.69 nm² of the boundary, 8.9 Å from its images. Its size is fixed, and its second boundary, whose atoms are held, is 13.9 Å away. The learned potential PET-MAD proposed forms at the boundary from 24 starts. r²SCAN relaxed 7 of those forms, mostly the likeliest to be lowest. The perfect crystal, in a cell of 128 sites, was searched likewise. The starts had the guest both on sites and in holes, and an atom that it replaces goes to the perfect crystal. The boundary has more symmetry than the whole cell, so some of the forms that were relaxed may be near copies. Only the lowest of any that match is listed. A guest beside a vacancy wasn't tried, and a large one may lie lower there. Relaxations ran to 0.015 eV/Å, looser than the program's default, on 6 k-points with a Gaussian smearing of 0.25 eV. Each energy is a single point on 30 k-points, at a smearing of 0.15 eV, with a search for lower electronic states, extrapolated to no smearing. In those the program solves a few k-points and interpolates to the rest, which isn't its default, and the search's trials take a coarser mesh. The other cells' meshes are about as dense. The other methods are such single points on r²SCAN's lowest structures, scaled to their own volume of Mo: PBEsol (300 eV, lengths × 0.9932) and RPBE (300 eV, lengths × 1.008). Neighbours are an element's atoms up to 1.25 times as far as its nearest. A segregation energy is a form's energy less that of the guest's lowest form in the perfect crystal, so a negative one means that the boundary binds it. Whether the guest would dissolve or precipitate isn't tested.", "known_errors": "In our tests on 14 cases in metals, twice the area moved the lowest segregation energy by 0.04 eV on average (6% of the mean size, and at most 0.20 eV), and the change in the work of separation by 0.05 eV on average (5% of the mean size, and at most 0.39 eV). Harder searches on other potentials found a form over 0.05 eV lower, in the bulk or at the boundary, in none of 40 random cases, and on the faces in 1 of 40.", "lab_check": "This sort missed its lab check, of segregation energies in metals. Differences between guests' enthalpies in one metal were off by 0.43 eV, or 139% of their measured size. The median of three of our higher-energy boundaries stood for a polycrystal. Ours is the lowest site's energy at 0 K, while a measurement is made hot, and averages over many sites.", "clean_boundary": {"method": "r²SCAN", "crystal": "bcc", "sigma": 3, "disorientation_deg": 60.0, "energy_J_m2": 2.026, "excess_volume_A": 0.26, "work_of_separation_J_m2": 4.41, "roomiest_hole_radius_A": 2.1, "roomiest_hole_radius_in_the_bulk_A": 1.76, "repeat_in_coincidence_cells": 1, "found_by": "A search of 2,861 trials on interatomic potentials, ranked by the learned PET-MAD, varied the grains' slide, the boundary's number of atoms and its repeat, at the crystal's composition. r²SCAN relaxed the lowest candidates, and this is the lowest of those that ended soundly, or the simplest that ties with it. Another form lies within 3% of its energy."}, "in_the_perfect_crystal": [{"form": "in place of Mo", "r²SCAN": {"site_without_the_guest": {"neighbours": "14 Mo at a mean 2.91 Å", "Voronoi_volume_A3": 15.6}, "guest_to_neighbours_A": {"Mo": [2.78, 2.78, 2.78, 2.78, 2.78, 2.78, 2.78, 2.78, 3.12, 3.12, 3.12, 3.12, 3.12, 3.12]}, "guest_Voronoi_volume_A3": 16.1, "largest_move_of_the_host_A": 0.05, "guest_Bader_charge_e": 1.56}}], "at_the_boundary": [{"form": "in place of Mo, on the plane (the roomiest site)", "r²SCAN": {"site_without_the_guest": {"neighbours": "14 Mo at a mean 3.00 Å", "Voronoi_volume_A3": 18.1}, "guest_to_neighbours_A": {"Mo": [2.84, 2.85, 2.87, 2.87, 2.9, 2.91, 2.98, 2.99, 3.11, 3.12, 3.2, 3.22, 3.28, 3.29]}, "guest_Voronoi_volume_A3": 18.8, "largest_move_of_the_host_A": 0.11, "guest_Bader_charge_e": 1.55, "segregation_energy_eV": -0.64}}, {"form": "in place of Mo, 1.9 Å from the plane", "r²SCAN": {"site_without_the_guest": {"neighbours": "13 Mo at a mean 2.93 Å", "Voronoi_volume_A3": 17.0}, "guest_to_neighbours_A": {"Mo": [2.72, 2.73, 2.73, 2.86, 2.87, 2.88, 2.97, 3.06, 3.06, 3.12, 3.31, 3.33, 3.34]}, "guest_Voronoi_volume_A3": 18.0, "largest_move_of_the_host_A": 0.14, "guest_Bader_charge_e": 1.56, "segregation_energy_eV": -0.24}}, {"form": "in place of Mo, 2.9 Å from the plane", "r²SCAN": {"site_without_the_guest": {"neighbours": "14 Mo at a mean 2.90 Å", "Voronoi_volume_A3": 15.7}, "guest_to_neighbours_A": {"Mo": [2.78, 2.79, 2.79, 2.79, 2.8, 2.8, 2.8, 2.85, 2.99, 2.99, 3.0, 3.14, 3.14, 3.14]}, "guest_Voronoi_volume_A3": 16.2, "largest_move_of_the_host_A": 0.08, "guest_Bader_charge_e": 1.57, "segregation_energy_eV": 0.16}}, {"form": "in place of Mo, 1.2 Å from the plane (the tightest site)", "r²SCAN": {"site_without_the_guest": {"neighbours": "10 Mo at a mean 2.77 Å", "Voronoi_volume_A3": 15.4}, "guest_to_neighbours_A": {"Mo": [2.49, 2.57, 2.69, 2.7, 2.7, 2.84, 2.94, 2.96, 2.97, 2.97, 3.02]}, "guest_Voronoi_volume_A3": 15.9, "largest_move_of_the_host_A": 0.1, "guest_Bader_charge_e": 1.51, "segregation_energy_eV": 0.26}}], "lowest_form": {"segregation_energy_eV": {"r²SCAN": -0.64, "PBEsol": -0.5, "RPBE": -0.57}, "agreement": "The methods agree on the sign. In r²SCAN, PBEsol and RPBE the boundary binds the guest. They span 0.14 eV, or 22% of the largest."}, "cohesion": {"method": "The cell is parted at the weakest cut that was found for the clean boundary (others may be as weak) by 13 Å of vacuum, with a dipole correction, and relaxed. The change in the work of separation is the guest's energy on the faces less that in its lowest form at the boundary (Rice and Wang's measure), so a positive one strengthens it and a negative one embrittles it. This is ideal brittle parting, with no plasticity, and it matters only as far as the guest gathers there. r²SCAN relaxed 3 of the potential's forms on the faces.", "lab_check": "This sort passed its lab check, of the sign of a guest's effect on cohesion in metals. Most of those measurements are loose, and the size of the change is unchecked.", "with_the_guest_in_its_lowest_form_on_or_just_under_either_face": {"form": "in place of Mo, 0.4 Å beyond the outermost plane of a face", "r²SCAN": {"site_without_the_guest": {"neighbours": "7 Mo at a mean 2.75 Å"}, "guest_off_that_site_A": 0.44, "guest_to_neighbours_A": {"Mo": [2.86, 2.92, 2.92, 2.92, 3.16, 3.17, 3.17]}, "largest_move_of_the_host_A": 0.12, "guest_Bader_charge_e": 1.33, "change_in_work_function_eV": -0.17, "segregation_energy_eV": -1.78}, "change_in_work_of_separation_eV_per_guest": {"r²SCAN": -1.14, "PBEsol": -1.34, "RPBE": -1.06}, "at_this_coverage": {"r²SCAN": {"J_m2": -0.27, "percent_of_the_clean_work": -6.0}}, "agreement": "The methods agree on the sign. In r²SCAN, PBEsol and RPBE it lowers the work of separation of the boundary. They span 0.28 eV, or 21% of the largest."}, "with_the_guest_left_where_that_cut_finds_it": "the same form"}, "structure": {"about": "The lowest form at the boundary, relaxed in r²SCAN, in Å, from the guest outwards. The boundary is normal to z.", "cell": [[8.912, 0.0, 0.0], [4.456, 7.718, 0.0], [0.0, 0.0, 27.811]], "atoms": "Mg 0.00 0.00 0.00; Mo -0.05 -2.54 -1.26; Mo -2.25 1.21 1.26; Mo 0.04 -0.11 2.87; Mo -0.05 0.11 -2.87; Mo 2.32 1.20 1.24; Mo 2.23 1.42 -1.23; Mo -2.32 1.41 -1.21; Mo 0.05 -2.73 1.21; Mo 0.04 2.45 1.92; Mo 2.17 -1.18 -1.92; Mo -2.27 -1.18 -1.92; Mo -2.18 -1.39 1.92; Mo 2.27 -1.39 1.92; Mo -0.05 2.67 -1.92; Mo -4.46 -0.03 -0.01; Mo -2.25 -3.85 0.01; Mo -0.05 -2.48 -3.80; Mo -2.19 1.18 3.80; Mo 2.28 1.18 3.80; Mo 2.19 1.40 -3.80; Mo -2.29 1.40 -3.80; Mo 0.04 -2.69 3.80; Mo -2.17 3.76 2.87; Mo 2.19 -3.74 -2.87; Mo 2.26 3.75 2.87; Mo -2.30 -3.74 -2.88; Mo 4.40 0.10 -2.87; Mo -4.41 -0.14 2.87; Mo -4.51 -2.47 -1.22; Mo 0.05 2.45 4.69; Mo 2.17 -1.17 -4.69; Mo -4.41 -2.69 1.21; Mo -2.28 -1.17 -4.69; Mo -2.18 -1.40 4.69; Mo 2.27 -1.40 4.69; Mo -0.05 2.68 -4.69; Mo 4.49 2.47 1.94; Mo 4.41 2.66 -1.94; Mo 0.05 -0.12 5.59; Mo -0.05 0.12 -5.59; Mo -4.51 -2.47 -3.78; Mo -4.41 -2.69 3.78; Mo 4.50 2.45 4.69; Mo -0.06 -2.46 -6.51; Mo -2.18 1.16 6.51; Mo 4.40 2.68 -4.69; Mo 2.28 1.16 6.51; Mo 2.17 1.40 -6.51; Mo -2.29 1.40 -6.51; Mo 0.05 -2.70 6.51; Mo -2.18 3.74 5.59; Mo 2.18 -3.74 -5.59; Mo 2.27 3.74 5.59; Mo -2.29 -3.74 -5.59; Mo 4.40 0.11 -5.59; Mo -4.41 -0.12 5.59; Mo -6.67 -3.85 0.00; Mo 0.05 2.44 7.41; Mo 2.17 -1.17 -7.41; Mo -2.28 -1.17 -7.41; Mo -2.18 -1.41 7.41; Mo 2.27 -1.41 7.41; Mo -0.06 2.69 -7.41; Mo -4.51 -2.46 -6.50; Mo -4.41 -2.70 6.50; Mo 0.05 -0.13 8.33; Mo -0.06 0.12 -8.33; Mo 4.50 2.45 7.41; Mo 4.40 2.69 -7.41; Mo -2.18 3.73 8.33; Mo 2.17 -3.74 -8.33; Mo 2.28 3.73 8.33; Mo -2.29 -3.74 -8.33; Mo 4.40 0.12 -8.33; Mo -4.41 -0.13 8.33; Mo -0.06 -2.45 -9.23; Mo -2.18 1.16 9.23; Mo 2.28 1.15 9.23; Mo 2.17 1.41 -9.24; Mo -2.29 1.41 -9.24; Mo 0.05 -2.70 9.23; Mo 0.05 2.45 10.12; Mo 2.17 -1.17 -10.13; Mo -2.28 -1.17 -10.13; Mo -2.18 -1.41 10.12; Mo 2.28 -1.41 10.12; Mo -0.06 2.69 -10.13; Mo -4.51 -2.45 -9.23; Mo -4.41 -2.70 9.23; Mo 0.05 -0.14 11.05; Mo -0.06 0.13 -11.05; Mo 4.50 2.45 10.12; Mo 4.40 2.69 -10.12; Mo -2.18 3.72 11.05; Mo 2.17 -3.73 -11.05; Mo 2.28 3.72 11.05; Mo -2.29 -3.73 -11.05; Mo 4.39 0.13 -11.05; Mo -4.40 -0.14 11.05; Mo -0.06 -2.45 -11.99; Mo -2.18 1.16 11.99; Mo 2.27 1.16 11.99; Mo 2.17 1.41 -11.99; Mo -2.29 1.41 -11.99; Mo 0.05 -2.70 11.99; Mo 0.05 2.44 12.69; Mo 2.17 -1.15 -12.69; Mo -2.29 -1.15 -12.69; Mo -2.18 -1.42 12.69; Mo 2.28 -1.42 12.69; Mo -0.06 2.70 -12.69; Mo -4.51 -2.45 -11.99; Mo -4.41 -2.70 11.99; Mo 4.51 2.44 12.69; Mo 4.39 2.70 -12.69; Mo 0.00 0.00 -13.90; Mo 4.45 0.00 -13.90; Mo 2.22 3.86 -13.90; Mo 6.68 3.86 -13.90"}, "run_times": ["relaxations with the learned potential PET-MAD, which propose the guest's sites, 3 runs (120 to 128 atoms): 62 to 144 s each on 16 vCPUs (AMD EPYC).", "r²SCAN relaxation, 13 runs (120 to 129 atoms): 177 to 713 s each on 8 vCPUs (AMD EPYC).", "r²SCAN single point, with a search for lower electronic states, in the DFT code (128 atoms): 340 s on 16 vCPUs (AMD EPYC).", "r²SCAN single point, with a search for lower electronic states, in the DFT code, 2 runs (120 to 128 atoms): 39 to 40 s each on one H100.", "PBEsol stresses of the perfect crystal, for its lattice, in the DFT code (1 atoms): 5 s on 16 vCPUs (AMD EPYC).", "PBEsol single point, with a search for lower electronic states, in the DFT code, 2 runs (120 to 128 atoms): 24 to 26 s each on one H100.", "PBEsol single point, with a search for lower electronic states, in the DFT code (128 atoms): 144 s on 16 vCPUs (AMD EPYC).", "RPBE stresses of the perfect crystal, for its lattice, in the DFT code (1 atoms): 4 s on 16 vCPUs (AMD EPYC).", "RPBE single point, with a search for lower electronic states, in the DFT code, 3 runs (120 to 128 atoms): 23 to 28 s each on one H200.", "RPBE single point, with a search for lower electronic states, in the DFT code (128 atoms): 100 s on 16 vCPUs (AMD EPYC).", "r²SCAN single point, with a search for lower electronic states, in the DFT code, 9 runs (120 to 121 atoms): 40 to 76 s each on one H200.", "PBEsol single point, with a search for lower electronic states, in the DFT code, 3 runs (120 atoms): 23 to 24 s each on one H200.", "RPBE single point, with a search for lower electronic states, in the DFT code, 2 runs (120 atoms): 22 to 25 s each on one H100.", "r²SCAN relaxation, in which at least one calculation stopped for want of memory, 5 runs: 527 to 1,094 s each on 8 vCPUs (AMD EPYC).", "r²SCAN relaxation, 5 runs (120 to 121 atoms): 16 to 22 s each on one H200."]}